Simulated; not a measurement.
{"material": "amorphous Si₅₁Y₃₉Ti₁₀ oxynitride with 37% N", "family": "silicate, aluminate and oxynitride glasses", "design": {"Al": 0, "Mg": 0, "Sr": 0, "La": 0, "Y": 39, "Sc": 0, "Ta": 0, "Ti": 10, "nitrogen": 37}, "nominal_atomic_percent": {"Si": 20.21, "Y": 15.46, "Ti": 3.96, "O": 38.03, "N": 22.34}, "method": "One small cell of this glass, which a learned potential quenched from the melt. r²SCAN in the DFT code relaxed the atoms without spin, in a cell whose volume the potential had set, and HSE06 was run on the result. A gap lies between a cell's highest filled and lowest empty levels at Γ, so tail and defect states count. The formation energy is from the elements' crystals and O₂ and N₂ molecules, with no correction. The quench is many orders of magnitude faster than any real melt's, and the glass has no hydrogen or pores, so a deposited film may be denser or lighter. This composition may crystallise, unmix or lose nitrogen when it is really melted.", "check_against_measurements": "None of these values has been checked against measurements.", "atoms_in_the_cell": {"N": 18, "O": 31, "Si": 16, "Ti": 4, "Y": 12}, "shows_crystalline_order": false, "formation_energy_ev_per_atom": -2.579, "r2scan_gap_ev": 2.452, "hse06_gap_ev": 3.574, "relaxation": {"converged": true, "steps": 7, "energy_change_ev": -0.228, "largest_force_left_ev_per_angstrom": 0.045}, "structure_from_the_learned_potential": {"cubic_cell_side_angstrom": 10.152, "positions_angstrom": {"N": [[3.196, 1.092, 6.296], [7.916, 8.697, 0.958], [0.301, 0.976, 6.463], [0.9, 4.816, 10.079], [5.429, 7.042, 0.619], [5.349, 7.069, 3.717], [2.91, 0.118, 1.85], [5.652, 5.307, 8.347], [1.769, 3.457, 6.064], [9.124, 6.701, 9.35], [6.856, 6.129, 6.028], [2.281, 2.799, 1.327], [8.071, 9.365, 6.422], [4.425, 2.021, 2.644], [1.794, 1.376, 3.996], [10.134, 5.059, 7.53], [5.186, 9.843, 3.754], [7.215, 4.673, 3.737]], "O": [[5.828, 3.223, 0.51], [3.661, 5.008, 10.14], [4.008, 5.637, 6.122], [8.097, 7.316, 3.987], [7.944, 1.108, 1.785], [4.472, 5.018, 2.45], [5.67, 1.036, 7.36], [8.198, 5.874, 1.543], [8.454, 3.874, 9.536], [5.801, 3.664, 6.204], [3.463, 7.015, 8.711], [5.088, 8.636, 6.154], [0.426, 8.398, 6.536], [5.506, 9.825, 1.027], [9.802, 3.589, 2.079], [0.983, 2.274, 8.79], [4.032, 2.632, 8.543], [9.708, 9.641, 4.302], [1.561, 5.132, 2.56], [2.998, 8.168, 4.707], [7.147, 1.852, 4.482], [0.845, 5.916, 5.126], [8.156, 2.652, 7.129], [6.381, 8.701, 8.863], [8.83, 0.686, 9.353], [0.14, 10.139, 1.333], [3.164, 7.273, 2.149], [1.463, 8.68, 9.275], [0.087, 7.428, 1.76], [3.538, 0.005, 8.696], [9.402, 3.971, 5.053]], "Si": [[0.472, 4.533, 5.999], [4.574, 0.267, 2.235], [1.075, 4.023, 1.437], [9.596, 5.033, 9.178], [4.668, 6.136, 9.404], [4.682, 6.65, 2.137], [2.646, 1.695, 2.604], [1.717, 1.772, 5.668], [4.627, 8.447, 4.569], [6.277, 8.548, 0.334], [6.854, 6.286, 4.328], [8.768, 0.13, 0.762], [8.845, 7.18, 0.814], [9.718, 9.673, 5.945], [4.027, 1.213, 7.746], [5.503, 5.318, 6.663]], "Ti": [[7.567, 3.486, 5.193], [6.428, 9.427, 7.199], [9.552, 1.809, 7.976], [4.235, 3.575, 1.296]], "Y": [[8.838, 7.045, 7.126], [1.342, 9.196, 3.101], [1.754, 0.525, 10.03], [1.814, 6.931, 0.323], [2.578, 8.565, 7.358], [4.932, 1.774, 4.91], [7.699, 3.521, 1.662], [9.557, 5.644, 3.322], [6.43, 3.177, 8.498], [7.645, 9.835, 3.562], [2.886, 5.844, 4.263], [2.304, 4.032, 8.33]]}}, "structure_relaxed_by_dft": {"cubic_cell_side_angstrom": 10.152, "positions_angstrom": {"N": [[3.235, 1.122, 6.279], [7.909, 8.676, 0.961], [0.333, 0.985, 6.434], [0.862, 4.794, 10.128], [5.423, 7.009, 0.605], [5.353, 7.095, 3.706], [2.909, 0.104, 1.827], [5.633, 5.28, 8.328], [1.782, 3.467, 6.097], [9.141, 6.71, 9.387], [6.898, 6.214, 6.06], [2.276, 2.803, 1.323], [8.078, 9.449, 6.436], [4.431, 2.005, 2.582], [1.853, 1.382, 3.995], [10.14, 5.039, 7.577], [5.177, 9.864, 3.728], [7.233, 4.714, 3.793]], "O": [[5.812, 3.258, 0.514], [3.646, 4.993, 0.012], [4.092, 5.661, 6.016], [8.074, 7.388, 3.969], [7.912, 1.09, 1.756], [4.498, 5.015, 2.467], [5.684, 1.025, 7.35], [8.208, 5.876, 1.576], [8.393, 3.925, 9.596], [5.855, 3.691, 6.182], [3.446, 6.967, 8.703], [5.089, 8.66, 6.123], [0.415, 8.417, 6.507], [5.486, 9.781, 0.992], [9.788, 3.56, 2.128], [0.904, 2.21, 8.787], [4.025, 2.584, 8.578], [9.702, 9.662, 4.285], [1.547, 5.113, 2.594], [2.985, 8.208, 4.683], [7.156, 1.854, 4.481], [0.852, 5.933, 5.187], [8.187, 2.7, 7.146], [6.383, 8.652, 8.842], [8.771, 0.651, 9.331], [0.113, 10.145, 1.301], [3.167, 7.251, 2.147], [1.448, 8.663, 9.237], [0.097, 7.435, 1.779], [3.541, 10.119, 8.652], [9.421, 3.989, 5.08]], "Si": [[0.481, 4.539, 6.04], [4.581, 0.259, 2.199], [1.055, 4.002, 1.48], [9.574, 5.033, 9.216], [4.657, 6.097, 9.396], [4.689, 6.655, 2.146], [2.652, 1.693, 2.577], [1.755, 1.792, 5.663], [4.616, 8.474, 4.547], [6.281, 8.509, 0.313], [6.866, 6.345, 4.351], [8.738, 0.117, 0.742], [8.854, 7.173, 0.847], [9.729, 9.697, 5.925], [4.038, 1.197, 7.74], [5.55, 5.343, 6.639]], "Ti": [[7.607, 3.477, 5.205], [6.426, 9.431, 7.186], [9.513, 1.723, 7.933], [4.239, 3.595, 1.298]], "Y": [[8.874, 7.045, 7.162], [1.343, 9.217, 3.091], [1.763, 0.489, 10.005], [1.798, 6.893, 0.32], [2.584, 8.534, 7.382], [4.916, 1.819, 4.863], [7.707, 3.587, 1.647], [9.549, 5.631, 3.377], [6.436, 3.179, 8.496], [7.648, 9.827, 3.547], [2.86, 5.866, 4.27], [2.228, 3.935, 8.414]]}}, "run_times": ["a learned potential's quench at 7 K/ps in LAMMPS, 4 melts to a run, 4 runs (399 to 401 atoms): 3,948 to 4,021 s each on 4 vCPUs (AMD EPYC).", "a learned potential's quench of 6 small cells in LAMMPS (81 atoms): 210 s on 4 vCPUs (AMD EPYC).", "r²SCAN relaxation, 6 runs (78 to 83 atoms): 50 to 83 s each on 16 vCPUs (Intel Xeon).", "r²SCAN single point, 6 runs (78 to 83 atoms): 6 to 14 s each on 16 vCPUs (Intel Xeon).", "HSE06 single point, 6 runs (78 to 83 atoms): 15 to 43 s each on 16 vCPUs (Intel Xeon)."]}